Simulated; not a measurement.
{"formula": "Pt6GaSi", "space_group": "I-42m", "property": "Bader charges", "method": {"name": "r²SCAN, with Bader's analysis of the density", "program": "our DFT code", "known_error": "In our tests on over 100 crystals, our DFT code's and VASP's mean charges of an element differed by 0.01 e in the median, and by about 0.3 e at most, in perchlorates, where our DFT code's match a calculation with all the electrons."}, "notes": ["Sites are numbered by element in the order of the structure's list, and are given only where an element's atoms differ by 0.05 e or more.", "A Bader charge is not an oxidation state: in a salt it's usually smaller, and in an alloy it also counts how the atoms share the space.", "Our own script averages the atoms' charges, and gives any maximum of the density on a bond between two like atoms of a non-metal or metalloid to those atoms.", "Electrons between the atoms, as in an electride, count as an atom's unless the density has a maximum there.", "The values leave out spin–orbit coupling."], "values": {"mean_charges_e": {"Pt": -0.44, "Ga": 1.0, "Si": 1.64}, "charges_of_unlike_sites_e": {"Pt1": -0.36, "Pt2": -0.48}, "mean_basin_volumes_Å3": {"Pt": 16.8, "Ga": 9.9, "Si": 8.1}}, "structure": {"cell": {"a": 5.479, "c": 7.927}, "sites": [["Pt", "4c", 0, 0.5, 0], ["Pt", "8i", 0.1891, 0.1891, 0.2601], ["Ga", "2a", 0, 0, 0], ["Si", "2b", 0, 0, 0.5]], "relaxed_in": "r²SCAN", "starting_structure": "a guess, made by putting other elements into another crystal's structure, and relaxing or resizing it with learned potentials"}, "ground_state": {"method": "r²SCAN", "program": "our DFT code", "energy_above_hull_meV_per_atom": 44, "magnetic_order": "none"}, "run_times": {"this_property": ["Our DFT code, r²SCAN single point with Bader charges (8 atoms, 9×9×9 k-mesh): 30 s on 4 vCPUs (AMD EPYC)."]}}